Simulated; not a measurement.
{"solid": "CoO2", "about": "A crystal that was tested as a rival to conductors in their atomic layer deposition. It may be unstable, or no solid at these temperatures. It was relaxed from 3 structures of databases, of which the lowest goes on, with no shaking. No other forms were searched, so this needn't be the lowest or the usual one.", "method": "Plane-wave PAW DFT, with no Hubbard U or spin–orbit coupling. rev-vdW-DF2 made the structures, and the other functionals are single points on those. Each energy had a search for lower electronic states, and is extrapolated to no smearing. optB88-vdW is close kin to rev-vdW-DF2, so their agreement shows little, and RPBE has no dispersion, which leaves layered and molecular crystals strained or unbound. Every functional's thermal terms come from rev-vdW-DF2's harmonic phonons (by phonopy), at a fixed volume, with no electronic, magnetic or configurational entropy. Melting, sublimation and other changes of phase are ignored.", "lab_check": "This sort of solid hasn't been checked against measurements here.", "formation_in_eV_an_atom": {"from": "solid Co and O₂ as an ideal gas at 1 bar", "static_energy": {"rev-vdW-DF2": -0.993, "r²SCAN+rVV10": -1.063, "optB88-vdW": -1.072, "RPBE": -0.681}, "agreement_on_that": "The methods agree on the sign, and range over 0.39 eV an atom, or 41% of their mean.", "enthalpy_at_298_K": {"rev-vdW-DF2": -0.981, "r²SCAN+rVV10": -1.051, "optB88-vdW": -1.06, "RPBE": -0.669}, "free_energy_at_200_°C": {"rev-vdW-DF2": -0.681, "r²SCAN+rVV10": -0.75, "optB88-vdW": -0.76, "RPBE": -0.368}, "free_energy_at_300_°C": {"rev-vdW-DF2": -0.618, "r²SCAN+rVV10": -0.688, "optB88-vdW": -0.697, "RPBE": -0.306}, "free_energy_at_400_°C": {"rev-vdW-DF2": -0.557, "r²SCAN+rVV10": -0.626, "optB88-vdW": -0.636, "RPBE": -0.245}}, "in_rev-vdW-DF2": {"space_group": "P-3m1 (164)", "begun_in": "C2/m", "volume_in_Å³_an_atom": 9.68, "shortest_distances_in_Å": {"Co–Co": 2.805, "Co–O": 1.867, "O–O": 2.463}, "structure": {"cell": {"a_Å": 2.805, "b_Å": 4.86, "c_Å": 5.101, "alpha": 61.538, "beta": 105.959, "gamma": 90.0}, "fractional_positions": "Co 0.2500 0.2500 0.5000; O 0.1411 0.6922 0.2822; O 0.3589 0.8078 0.7178; Co 0.7500 0.7500 0.5000; O 0.6411 0.1922 0.2822; O 0.8589 0.3078 0.7178"}, "other_forms": [{"space_group": "Cmce (64)", "higher_by_eV_an_atom": 0.004}, {"space_group": "R-3m (166)", "higher_by_eV_an_atom": 0.013}], "phonons": {"atoms_in_the_supercell": 48, "highest_in_cm⁻¹_with_no_LO–TO_splitting": 577, "zero_point_energy_in_eV_an_atom": 0.073, "entropy_at_298_K_in_J/K_a_mole_of_formula_units": 47.7}}, "Kohn–Sham_gap_in_eV_on_the_k-mesh,_which_can_miss_the_band_edges_or_a_crossing": {"rev-vdW-DF2": 0.0, "r²SCAN+rVV10": 0.32, "optB88-vdW": 0.0, "RPBE": 0.0}, "moments_in_μB": {"rev-vdW-DF2": {"largest_on_an_atom": 0.59, "net_a_formula_unit": 0.78}, "r²SCAN+rVV10": {"largest_on_an_atom": 0.94, "net_a_formula_unit": 0.0}, "optB88-vdW": {"largest_on_an_atom": 0.57, "net_a_formula_unit": 0.77}, "RPBE": {"largest_on_an_atom": 0.67, "net_a_formula_unit": 0.9}}, "doubts": ["Only collinear magnetic orders that fit this cell were searched. Without a U these functionals describe such a salt's open d shells poorly.", "Some of these results are doubtful; see the notes after them."], "notes_on_the_results": {"doubts": ["0.4% of its modes are imaginary, down to 83i cm⁻¹, so either this structure would distort or the supercell or its k-mesh is too small. They count as 50 cm⁻¹, which makes its entropy doubtful."]}, "run_times": ["rev-vdW-DF2 relaxation of a crystal, 3 runs (6 atoms): 20 to 53 s each on 16 vCPUs (AMD EPYC).", "rev-vdW-DF2 single point, with a search for lower electronic states, 3 runs (6 atoms): 14 to 26 s each on 16 vCPUs (AMD EPYC).", "r²SCAN+rVV10 single point, with a search for lower electronic states (6 atoms): 49 s on 16 vCPUs (AMD EPYC).", "optB88-vdW single point, with a search for lower electronic states (6 atoms): 24 s on 16 vCPUs (AMD EPYC).", "RPBE single point, with a search for lower electronic states (6 atoms): 15 s on 16 vCPUs (AMD EPYC).", "rev-vdW-DF2 forces for phonopy's finite displacements, in the DFT code (48 atoms): 57 s on 16 vCPUs (AMD EPYC)."]}